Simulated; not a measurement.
{"formula": "Pd(SeO3)2", "space_group": "P2_1/c", "property": "elastic stiffness", "method": {"name": "r²SCAN, from the stresses under strains of about 1% with the atoms relaxed, at 0 K", "program": "dft", "known_error": "In our tests of r²SCAN on semiconductors and insulators without moments, the bulk modulus was typically 6% from the measured one (167 crystals), and the shear modulus 4%, mostly too high (57)."}, "notes": ["The constants are the independent ones, in Voigt's notation, with x along a and y in the plane of a and b.", "The first three moduli are a polycrystal's, as Hill's means of Reuss's and Voigt's bounds, and they give the sound speeds and the Debye temperature. The hydrostatic bulk modulus is a single crystal's, in the limit of zero pressure. The minimum conductivity is Cahill's estimate of what vibrations alone would carry in the same solid fully disordered, at high temperature, and isn't the crystal's.", "An elastically stable crystal can still have unstable vibrations.", "The remaining notes are on the crystal's structure and ground state.", "In our tests on compounds of Rh, Ir, Pd, Pt or Au with oxygen or a halogen, the gap in r²SCAN was typically 30 to 50% narrower than HSE06's, which may itself be too wide."], "caution": "Some of these results are doubtful; see the notes after them.", "values": {"bulk_modulus_GPa": 39.6, "shear_modulus_GPa": 23.9, "young_modulus_GPa": 59.8, "poisson_ratio": 0.25, "elastically_stable": true, "elastic_constants_GPa": {"C11": 125, "C12": 33.0, "C13": 25.7, "C22": 36.3, "C23": 30.6, "C33": 59.1, "C44": 55.6, "C55": 30.3, "C66": 21.5, "C15": 5.3, "C25": 2.7, "C35": 3.2, "C46": 8.6}, "density_g_per_cm3": 4.61, "hydrostatic_bulk_modulus_GPa": 34.9, "bulk_modulus_bounds_GPa": [34.9, 44.3], "shear_modulus_bounds_GPa": [17.7, 30.2], "universal_anisotropy_index": 3.8, "bulk_over_shear_modulus": 1.65, "young_moduli_along_x_y_z_GPa": [94.4, 17.0, 33.2], "linear_compressibilities_along_x_y_z_per_TPa": [1.15, 22.6, 4.86], "longitudinal_sound_speed_km_per_s": 3.94, "transverse_sound_speed_km_per_s": 2.28, "mean_sound_speed_km_per_s": 2.53, "debye_temperature_K": 309, "minimum_lattice_thermal_conductivity_W_per_m_K": 0.8}, "structure": {"cell": {"a": 5.167, "b": 6.817, "c": 8.926, "beta": 124.27}, "sites": [["Pd", "2a", 0, 0, 0], ["Se", "4e", 0.3226, 0.1797, 0.8078], ["O", "4e", 0.1991, 0.0801, 0.2573], ["O", "4e", 0.2847, 0.7319, 0.5816], ["O", "4e", 0.3181, 0.166, 1.0007]], "relaxed_in": "r²SCAN", "starting_structure": "a guess, made by putting other elements into another crystal's structure, and relaxing or resizing it with learned potentials"}, "ground_state": {"method": "r²SCAN", "program": "dft", "energy_above_hull_meV_per_atom": 0, "magnetic_order": "none"}, "notes_on_the_results": {"notes": ["The crystal is so anisotropic that its polycrystal's shear modulus, and what follows from that, is only a rough guide."]}, "run_times": {"this_property": ["r²SCAN relaxation in a fixed cell for the elastic constants, 9 runs (18 atoms, 72 k-points): from 9 s (1 step) to 22 s (5 steps) on 16 vCPUs (AMD EPYC), summing to 2.4 min."]}}